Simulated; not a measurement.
{"reaction": "MoO2Br2 + SiH(OSiH3)3 → Mo(OSi(OSiH3)3)(OH)Br2", "site": "SiH(OSiH3)3 stands for a hydride. The surface is silica.", "what": "[3+2] addition. It breaks H–Si, and makes H–O and Si–O.", "about": "In area-selective deposition, unwanted growth often starts at a few sites or flaws of the surface that should stay bare. This is one first reaction at such a site, of a precursor, a fragment of one, an inhibitor, a co-reactant or a by-product. The second reactant is a small molecule that stands for one site of a surface, and its other groups only cap the bonds that would go on into the solid. It's free in the gas, so it lacks the solid's stiffness, crowding and neighbouring sites, and a cap that bends round and binds can set a value or a trend. Each molecule is taken as a monomer, though some dimerise, as many of Al's do. The entropies and rates are those of two free molecules, so they don't give a chance of sticking to a surface. The reaction was listed by rule, so the same pair may react faster in another way, and its molecules may never have been made. A complex may be held by a cap, and needn't be the lowest. Formulas show which atoms were joined at the start, and no multiple bonds.", "method": {"program": "PySCF 2.15.1, in Gaussian basis sets with density fitting. Elements beyond Kr have scalar-relativistic core potentials, and lighter ones no relativity.", "search": "The learned potential OrbMol-v2 searched each molecule's shapes, conformers and spins. It sought the path from random guesses with the bonds half made, and by drawing the free molecules together, and followed each saddle down on both sides. Isomers of one complex are taken to interconvert freely.", "structures": "The lowest few forms of each molecule and the lowest path's saddles were relaxed in ωB97X-D3(BJ), in def2-TZVP with def2-SVP on C and H. So were that path's intermediates, and the reactants' complex and the deepest one where the potential binds them by over 34 kJ/mol, in one whole spin. That functional also gave the harmonic vibrations (by finite differences), the dipoles, the Mayer bond orders and the Hirshfeld charges, whose free atoms are spherical, spin-restricted Hartree–Fock ones.", "energies": "Single points on those structures in def2-TZVPD, with no counterpoise correction. ωB97M-V is the main method, and each molecule has the spin that is lowest in it. Open shells are unrestricted, and so is a singlet saddle, pair's complex or molecule with a partly filled d shell, where ωB97X-D3(BJ) finds that lower. Those states were tested for stability only in that functional, from which the others start. The d⁰ molecules of Cr, Ru and Os were tested too, unless a doubt says otherwise, but are taken as open shells only where all four functionals prefer that by 8 kJ/mol or more, since exact exchange favours it. Other singlet molecules are restricted and untested. r²SCAN has no exact exchange, and usually puts barriers too low. Spin–orbit coupling is left out, but for the levels of free O, OH and halogen atoms, which are from separate first-order PBE0 runs in our DFT code.", "thermal_terms": "Ideal gases at 1 bar, of rigid rotors with unscaled harmonic vibrations, each in one conformer. The entropy of modes under about 100 cm⁻¹ is damped by Grimme's formula. All the methods share these terms.", "rates": "Transition-state theory from the free reactants over each saddle, with Eckart's tunnelling. That is in series with their meeting, as hard spheres 5 Å across, and with the products' parting, by detailed balance with such a meeting (or for a single product, with its falling apart at kT/h). They're forward rates, in the limit of high pressure, with any complex in a steady state. An error of 10 kJ/mol changes one eightfold at 300 °C. The shared entropies' error can be tenfold too, and isn't in the spread."}, "known_errors": ["Against measurements on small molecules, ωB97M-V missed three of our five marks. Its reaction enthalpies are off by 7 kJ/mol on average (8%) in 27 cases with no transition metal, which passed, and by 20 (24%) in 14 with one, which missed. Its 16 rates of abstraction are off threefold on average, which passed. Its 12 other rates are off twentyfold, and their changes between like cases by 106%, which missed. The worst are its only two of transition metals: Ti(NMe2)4 with NH3 is ten million times too slow, for no known reason, and Fe(CO)4 with H2, which changes spin, 20,000 times too fast. Its 20 activation energies are off by 7 kJ/mol (42%), which missed. In that order CCSD(T), which lacks that Ti case, is off by 6%, 16%, elevenfold, eightfold and 21%. Four more cases have no calculated rate. Nearly all the rates are of silanes and germanes, and none is of Mo, W, Ru, Rh or Ir, nor of an exchange between centres, a silylation, an addition to an oxo or a transfer of O.", "In 47 random cases with a rate, most of them small, a separate search from other random starts gave one over ten times higher in 1 (2%), by 300,000 times, and over ten times lower in 2.", "DFT refines only the potential's lowest saddle for a stage, unless that fails. ", "No site's model was checked against a measurement on a surface. So a small difference between two sites may be chance."], "molecules": {"MoO2Br2": {"spin": "singlet", "charges_e": ["Mo +0.83"], "dipole_D": 1.25, "symmetry_number": 2}, "SiH(OSiH3)3": {"spin": "singlet", "reacting_bonds": ["H–Si 1.47 Å, order 0.97"], "dipole_D": 0.9, "symmetry_number": 3}, "Mo(OSi(OSiH3)3)(OH)Br2": {"spin": "triplet", "reacting_bonds": ["H–O 0.97 Å, order 0.92", "Si–O 1.63 Å, order 1.21"], "charges_e": ["Mo +0.67", "Si +0.60"], "dipole_D": 4.13, "symmetry_number": 1}}, "the_parted_bond_in_the_product": "H–Si 4.48 Å, order 0.00", "reaction_enthalpy_at_298_K_kJ_mol": {"ωB97M-V": -161.2, "PW6B95-D3(BJ)": -140.7, "PBE0-D3(BJ)": -140.9, "r²SCAN-D4": -93.3, "range": "67.9 kJ/mol, 51% of their mean size", "signs": "agree"}, "of_which_zero_point_kJ_mol": 9.3, "reaction_entropy_at_298_K_J_mol_K": -170.3, "ωB97M-V_reaction_free_energy_at_1_bar_kJ_mol": {"100 °C": -96.7, "200 °C": -78.5, "300 °C": -60.4, "400 °C": -42.4}, "paths": [{"whole_spin": "singlet", "tries": 224, "path": "The lowest found. A lower one may exist.", "stages": [{"saddle_between": "the reactants' complex and the product, by descents in DFT", "imaginary_mode_cm-1": "1115i", "enthalpy_over_the_free_reactants_at_298_K_kJ_mol": {"ωB97M-V": 183.0, "PW6B95-D3(BJ)": 164.2, "PBE0-D3(BJ)": 156.4, "r²SCAN-D4": 152.8, "range": "30.2 kJ/mol, 18% of their mean size", "signs": "agree"}, "of_which_zero_point_kJ_mol": -5.1, "entropy_at_298_K_J_mol_K": -188.7, "parting": ["H–Si 1.74 Å, order 0.46"], "forming": ["H–O 1.41 Å, order 0.32", "Si–O 1.87 Å, order 0.66"], "other_bonds_between_the_two": ["Mo–Si 3.29 Å, order 0.18", "Mo–H 2.44 Å, order 0.20"], "charge_on_the_first_reactants_atoms_e": 0.05, "structure_Å": "Mo 0.00 0.00 0.00; Br -0.09 1.93 1.38; Br -1.82 -0.50 -1.43; O 1.52 -0.09 -0.85; O 0.41 -1.37 0.92; Si 1.35 -3.88 -1.51; H 1.66 -4.65 -0.28; H 1.43 -4.77 -2.69; H -0.03 -3.33 -1.40; O 2.42 -2.65 -1.73; Si 2.88 -1.38 -0.80; H 1.69 -1.71 0.43; O 3.99 -1.70 0.36; Si 5.62 -1.41 0.38; H 5.89 0.05 0.42; H 6.15 -2.04 1.62; H 6.28 -2.01 -0.80; O 3.79 -0.47 -1.82; Si 3.58 0.10 -3.34; H 4.55 -0.54 -4.25; H 3.79 1.57 -3.34; H 2.20 -0.18 -3.82"}]}, {"whole_spin": "triplet", "tries": 336, "path": "The lowest that one search found, which DFT didn't confirm whole, so it has no rate. A lower one may exist.", "another_search": "Those tries were in two searches, of which the other gave a path that DFT didn't confirm whole.", "stages": [{"no_saddle_in_DFT": "The potential has one between the reactants' complex and the product. DFT converged no saddle from it.", "electronic_energy_of_the_potentials_saddle_over_the_free_reactants_kJ_mol": {"ωB97M-V": 211.2, "PW6B95-D3(BJ)": 201.3, "PBE0-D3(BJ)": 194.1, "r²SCAN-D4": 207.4, "range": "17.1 kJ/mol, 8% of their mean size", "signs": "agree"}}]}], "rates": {"whole_spin": "singlet", "°C": [100, 200, 300, 400], "log10_rate_constant_cm3_per_molecule_and_s": {"ωB97M-V": [-41.6, -36.3, -32.7, -30.2], "PW6B95-D3(BJ)": [-39.0, -34.2, -31.0, -28.8], "PBE0-D3(BJ)": [-37.9, -33.3, -30.3, -28.2], "r²SCAN-D4": [-37.4, -32.9, -30.0, -27.9], "range": [4.2, 3.4, 2.7, 2.3]}, "ωB97M-V_log10_chance_per_collision": [-31.9, -26.7, -23.2, -20.7], "ωB97M-V_limited_at_300_°C_by": "a saddle", "ωB97M-V_tunnelling_factor_at_the_highest_saddle": [2.5, 1.7, 1.4, 1.3]}, "doubts": ["Some of these results are doubtful; see the notes after them."], "notes_on_the_results": {"doubts": ["In the product the new group has bent back and binds the metal again (Mo–O 2.27 Å, order 0.23), which lowers its enthalpy and entropy. A surface may not allow that, unless it's by a neighbouring group of the site itself.", "The rate is the singlet path's, which the products in their lowest spins can reach only by a change of spin. That crossing wasn't calculated, and can make it far slower, unless they can first form in that spin at little cost."]}, "run_times": ["search over shapes, conformers and spins, with the learned potential OrbMol-v2, 3 runs (5 to 22 atoms): 17 to 340 s each on 4 vCPUs (AMD EPYC, Intel Xeon).", "ωB97X-D3(BJ) relaxations and vibrations, and single points in four functionals, in PySCF, 2 runs (5 to 17 atoms): 280 to 1,118 s each on 8 vCPUs (AMD EPYC).", "ωB97X-D3(BJ) relaxations and vibrations, and single points in four functionals, in PySCF (22 atoms): 24,446 s on 32 vCPUs (Intel Xeon).", "search for a reaction's path, with the learned potential OrbMol-v2, 4 runs (22 atoms): 694 to 1,179 s each on 16 vCPUs (AMD EPYC, Intel Xeon).", "ωB97X-D3(BJ) saddle search and vibrations, and single points in four functionals, in PySCF, 3 runs (22 atoms): 8,828 to 19,515 s each on 32 vCPUs (AMD EPYC)."]}